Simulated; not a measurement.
{"material": "P6₃/mmc PtSb(10-10) on P6₃/mmc WSe₂(0001)", "family": "metals on semiconductors and insulators", "design": {"substrate": "WSe2", "film": "PtSb", "fit": 1}, "method": "One abrupt interface between two stoichiometric slabs in vacuum, at 0 K, with the film strained to the substrate. Indices are on the axes of each space group's standard setting. Each crystal was relaxed beforehand in r²SCAN+rVV10 in VASP. The learned potential PET-MAD ranked its faces and endings, and with D3 chose the arrangement, and but for magnetic metals and some other magnets set the film's thinning and inner displacements and each slab's far face, which DFT holds as they are. r²SCAN+rVV10 in our DFT code (PAW, 480 eV, dipole correction) relaxed up to 6 Å on each side of the interface, and the same atoms of each slab alone, for up to three pairs of endings. The values are those of the pair with the highest work of separation less the cost of its two cuts, which is the potential's less what the bare slabs gain in DFT. Band edges are those of the unstrained bulk crystals in HSE06, plus any spin–orbit shift from r²SCAN in VASP, lined up by the atoms' potentials in each slab's middle, and followed to the interface along any field there.", "check_against_measurements": {"summary": "The barriers were compared with published measurements on 249 pairs, whatever face was measured and with a pair's two barriers related by its measured gap, and were 0.45 eV off for electrons and 0.53 for holes (root mean square), with the largest misses on wide gaps. Their differences between two substrates under one metal beat predicting none, though for electrons only narrowly without the gaps of over 5 eV, but those between two metals on one substrate didn't: they were 0.44 eV off against 0.38, though 70% of those measured at 0.2 eV or more had the right sign. The works were compared with those of 62 pairs, mostly from liquid drops on ceramics or glass and then raised by 28% (the median by which the solid metals' calculated surface energies exceed their liquids' measured surface tensions), and were 0.76 J/m² too high on average, most of all on nitrides, SiC and diamond, and their differences were worse than predicting none (1.04 against 0.54 J/m²). The dipole is unchecked. Where two metals' barriers were calculated to differ by 0.65 eV or more, the measured difference was typically a third of that, so a ranking of metals is the calculation's, and may not hold in real contacts. The 25 electron barriers that were calculated at 0.6 eV or less, with 1.5 eV or more for holes, were 0.5 eV too low on average. About a fifth of the library was added after this comparison: most of its magnets, ordered alloys and semimetals, every crystal of over 24 atoms, and those with Pr, Nd or a noble gas. Eleven electron barriers with those metals, seven of them Cr's, were then 0.77 eV off, or 0.43 without Cr on BN, which was 2.2 eV too low. Three more were stopped unfinished.", "properties": {"electron barrier": {"bar": "missed, with an error in a change of substrate of 0.63 eV, against a bar of 0.40 and 1.31 for predicting no change", "least_change_taken_as_resolved": "0.65 eV"}, "hole barrier": {"bar": "missed, with an error in a change of substrate of 0.80 eV, against a bar of 0.40 and 1.71 for predicting no change", "least_change_taken_as_resolved": "0.8 eV"}}, "failed": {"a barrier's change between two metals on one substrate": "an error of 0.44 eV, against a bar of 0.40 and 0.38 for predicting no change", "work of separation": "an error in a change of 1.04 J/m², against a bar of 0.45 and 0.54 for predicting no change"}}, "known_limit": "Against measurements of liquid metals on crystals with a gap, this method's works of separation did worse than predicting no change. They are those of ideal, clean faces, and can be many times the measured ones, above all on diamond, SiC and nitrides.", "warnings": ["Nothing tests how far the two crystals would react in time, or whether this interface could be grown. Other faces, endings or oxygen contents can give very different values."], "substrate": {"formula": "WSe2", "space_group": "P6_3/mmc", "lattice_lengths_A": [3.299, 3.299, 13.083], "face": "(0001)", "cells_in_the_ending": 1, "outer_planes_before_relaxing": "Se, W at 1.7 Å", "on_the_relaxed_bare_face": "each element's outermost atom lies at a depth of 0.0 Å for Se and 1.7 Å for W", "hse06_gap_eV": 1.42, "r2scan_rvv10_gap_without_spin_orbit_coupling_eV": 1.12, "spin_orbit_coupling_included": true, "bare_ionisation_energy_eV": 5.12, "bare_electron_affinity_eV": 3.7}, "film": {"formula": "PtSb", "space_group": "P6_3/mmc", "lattice_lengths_A": [4.16, 4.16, 5.52], "face": "(10-10)", "cells_in_the_ending": 1, "outer_planes_before_relaxing": "Sb, Pt₂ at 1.2 Å, Sb at 2.4 Å", "on_the_relaxed_bare_face": "each element's outermost atom lies at a depth of 0.0 Å for Sb and 1.2 Å for Pt", "note": "The lattice lengths are the unstrained crystal's, and the bare levels the strained film's.", "bare_work_function_eV": 4.7}, "fit": "4 cells of PtSb(10-10) on 10 of WSe₂(0001), with [0001] along [1-100], in 94.3 Å² and 184 atoms; the film is strained by +3.5% and −0.9% in the plane and −1.3% along its normal", "values": {"electron_barrier_eV": 0.88, "hole_barrier_eV": 0.54, "work_of_separation_J_per_m2": 0.34, "shortest_distance_across_A": 3.43, "interface_dipole_eV": 0.13}, "standard_errors": {}, "definitions": {"electron_barrier_eV": "The substrate's conduction edge less the Fermi level.", "hole_barrier_eV": "The Fermi level less the substrate's valence edge.", "work_of_separation_J_per_m2": "The energy to part the interface into two relaxed slabs, with the film still strained.", "shortest_distance_across_A": "The shortest distance between an atom of the substrate and one of the film.", "interface_dipole_eV": "How far joining raises the film's levels against the substrate's, from where a common vacuum level puts them."}, "search": ["the learned potential PET-MAD, with D3's dispersion, relaxed 32 placings, and has a work of separation of 0.46 J/m² for this one", "WSe₂ ends, before relaxing and in one cell of its face, in Se, W at 1.7 Å", "PtSb ends, before relaxing and in one cell of its face, in Sb, Pt₂ at 1.2 Å, Sb at 2.4 Å"], "other_endings": [], "bonding": "shortest distance across 3.43 Å (Sb–Se, the film's atom first); contacts within 1.17 times their covalent radii and 0.7 Å of both atoms' shortest: none", "structure": {"cell_A": [[0.0, 5.715, 0.0], [-16.497, 0.0, 0.0], [0.0, 0.0, 53.76]], "symbols": "Se W Se Se W Se Se W Se Se W Se Se W Se Se W Se Se W Se Se W Se Se W Se Se W Se Se W Se Se W Se Se W Se Se W Se Se W Se Se W Se Se W Se Se W Se Se W Se Se W Se Se W Se Se W Se Se W Se Se W Se Se W Se Se W Se Se W Se Se W Se Se W Se Se W Se Se W Se Se W Se Se W Se Se W Se Se W Se Se W Se Se W Se Se W Se Se W Se Se W Se Sb Pt Pt Sb Sb Pt Pt Sb Sb Pt Pt Sb Sb Pt Pt Sb Sb Pt Pt Sb Sb Pt Pt Sb Sb Pt Pt Sb Sb Pt Pt Sb Sb Pt Pt Sb Sb Pt Pt Sb Sb Pt Pt Sb Sb Pt Pt Sb Sb Pt Pt Sb Sb Pt Pt Sb Sb Pt Pt Sb Sb Pt Pt Sb", "substrate_atoms": 120, "positions_from_the_learned_potential_A": [[-11.54, 0.95, 7.45], [-13.19, 1.9, 9.11], [-11.54, 0.95, 10.77], [-13.2, 1.9, 14.09], [-11.55, 0.95, 15.75], [-13.2, 1.9, 17.42], [-11.55, 0.95, 20.63], [-13.2, 1.9, 22.29], [-11.55, 0.95, 23.96], [-13.21, 1.92, 27.28], [-11.56, 0.96, 28.94], [-13.2, 1.93, 30.6], [-13.19, 3.8, 7.45], [-14.84, 4.76, 9.11], [-13.19, 3.8, 10.77], [-14.85, 4.76, 14.09], [-13.2, 3.81, 15.75], [-14.85, 4.76, 17.42], [-13.2, 3.81, 20.63], [-14.85, 4.76, 22.29], [-13.2, 3.81, 23.96], [-14.86, 4.78, 27.28], [-13.21, 3.83, 28.94], [-14.85, 4.78, 30.62], [-8.24, 0.95, 7.45], [-9.89, 1.9, 9.11], [-8.24, 0.95, 10.77], [-9.9, 1.9, 14.09], [-8.25, 0.95, 15.75], [-9.9, 1.9, 17.42], [-8.25, 0.95, 20.63], [-9.9, 1.9, 22.29], [-8.25, 0.95, 23.96], [-9.91, 1.9, 27.27], [-8.26, 0.95, 28.93], [-9.9, 1.91, 30.59], [-9.89, 3.8, 7.45], [-11.54, 4.76, 9.11], [-9.89, 3.8, 10.77], [-11.55, 4.76, 14.09], [-9.9, 3.81, 15.75], [-11.55, 4.76, 17.42], [-9.9, 3.81, 20.63], [-11.55, 4.76, 22.29], [-9.9, 3.81, 23.96], [-11.56, 4.77, 27.27], [-9.91, 3.81, 28.92], [-11.54, 4.76, 30.6], [-4.94, 0.95, 7.45], [-6.59, 1.9, 9.11], [-4.95, 0.95, 10.77], [-6.6, 1.9, 14.09], [-4.95, 0.95, 15.75], [-6.6, 1.9, 17.42], [-4.95, 0.95, 20.63], [-6.6, 1.9, 22.29], [-4.95, 0.95, 23.96], [-6.61, 1.89, 27.26], [-4.96, 0.95, 28.93], [-6.61, 1.9, 30.59], [-6.59, 3.8, 7.45], [-8.24, 4.76, 9.11], [-6.59, 3.8, 10.77], [-8.25, 4.76, 14.09], [-6.6, 3.81, 15.75], [-8.25, 4.76, 17.42], [-6.6, 3.81, 20.63], [-8.25, 4.76, 22.29], [-6.6, 3.81, 23.96], [-8.26, 4.76, 27.26], [-6.61, 3.79, 28.91], [-8.25, 4.74, 30.57], [-1.64, 0.95, 7.45], [-3.3, 1.9, 9.11], [-1.65, 0.95, 10.77], [-3.3, 1.9, 14.09], [-1.65, 0.95, 15.75], [-3.3, 1.9, 17.42], [-1.65, 0.95, 20.63], [-3.3, 1.9, 22.29], [-1.65, 0.95, 23.96], [-3.3, 1.9, 27.27], [-1.66, 0.96, 28.95], [-3.32, 1.91, 30.6], [-3.29, 3.8, 7.45], [-4.95, 4.76, 9.11], [-3.3, 3.8, 10.77], [-4.95, 4.76, 14.09], [-3.3, 3.81, 15.75], [-4.95, 4.76, 17.42], [-3.3, 3.81, 20.63], [-4.95, 4.76, 22.29], [-3.3, 3.81, 23.96], [-4.95, 4.76, 27.26], [-3.31, 3.81, 28.92], [-4.97, 4.75, 30.58], [-14.84, 0.95, 7.45], [-16.49, 1.9, 9.11], [-14.84, 0.95, 10.77], [-0.0, 1.9, 14.09], [-14.85, 0.95, 15.75], [-0.0, 1.9, 17.42], [-14.85, 0.95, 20.63], [-0.0, 1.9, 22.29], [-14.85, 0.95, 23.96], [-0.0, 1.92, 27.29], [-14.86, 0.97, 28.95], [-0.01, 1.93, 30.6], [-16.49, 3.8, 7.45], [-1.65, 4.76, 9.11], [-16.49, 3.8, 10.77], [-1.65, 4.76, 14.09], [-0.0, 3.81, 15.75], [-1.65, 4.76, 17.42], [-0.0, 3.81, 20.63], [-1.65, 4.76, 22.29], [-0.0, 3.81, 23.96], [-1.65, 4.78, 27.27], [-0.01, 3.83, 28.94], [-1.67, 4.77, 30.6], [-2.42, 3.27, 46.31], [-4.49, 1.86, 45.1], [-4.49, 4.68, 45.1], [-6.55, 0.41, 44.1], [-4.48, 3.27, 42.8], [-6.55, 1.84, 41.67], [-6.55, 4.71, 41.67], [-4.48, 0.42, 40.5], [-2.42, 3.27, 39.31], [-4.49, 1.85, 38.14], [-4.48, 4.69, 38.14], [-6.55, 0.41, 37.02], [-4.49, 3.27, 35.72], [-2.41, 1.82, 34.71], [-2.44, 4.71, 34.71], [-4.47, 0.43, 33.56], [-6.55, 3.27, 46.31], [-8.61, 1.86, 45.1], [-8.61, 4.68, 45.1], [-10.67, 0.41, 44.1], [-8.61, 3.27, 42.8], [-10.67, 1.84, 41.67], [-10.67, 4.71, 41.67], [-8.61, 0.42, 40.5], [-6.55, 3.27, 39.31], [-8.61, 1.85, 38.15], [-8.61, 4.69, 38.14], [-10.67, 0.41, 37.02], [-8.61, 3.27, 35.72], [-6.55, 1.83, 34.71], [-6.55, 4.72, 34.7], [-8.62, 0.43, 33.56], [-10.67, 3.27, 46.31], [-12.74, 1.86, 45.1], [-12.74, 4.68, 45.1], [-14.8, 0.41, 44.1], [-12.73, 3.27, 42.8], [-14.79, 1.84, 41.67], [-14.8, 4.71, 41.67], [-12.73, 0.42, 40.5], [-10.67, 3.27, 39.31], [-12.73, 1.85, 38.14], [-12.73, 4.7, 38.14], [-14.79, 0.42, 37.02], [-12.74, 3.28, 35.72], [-10.7, 1.83, 34.72], [-10.67, 4.71, 34.71], [-12.74, 0.4, 33.55], [-14.79, 3.27, 46.31], [-0.37, 1.86, 45.1], [-0.36, 4.68, 45.1], [-2.42, 0.41, 44.1], [-0.36, 3.27, 42.8], [-2.42, 1.84, 41.67], [-2.42, 4.71, 41.67], [-0.36, 0.42, 40.5], [-14.79, 3.27, 39.31], [-0.36, 1.85, 38.14], [-0.36, 4.7, 38.14], [-2.42, 0.42, 37.02], [-0.36, 3.28, 35.72], [-14.8, 1.82, 34.7], [-14.8, 4.71, 34.71], [-0.36, 0.4, 33.55]], "relaxed_positions_A": [[-11.54, 0.95, 7.45], [-13.19, 1.9, 9.11], [-11.54, 0.95, 10.77], [-13.2, 1.9, 14.09], [-11.55, 0.95, 15.75], [-13.2, 1.9, 17.42], [-11.55, 0.95, 20.63], [-13.2, 1.9, 22.29], [-11.55, 0.95, 23.96], [-13.21, 1.92, 27.2], [-11.56, 0.96, 28.87], [-13.21, 1.93, 30.53], [-13.19, 3.8, 7.45], [-14.84, 4.76, 9.11], [-13.19, 3.8, 10.77], [-14.85, 4.76, 14.09], [-13.2, 3.81, 15.75], [-14.85, 4.76, 17.42], [-13.2, 3.81, 20.63], [-14.85, 4.76, 22.29], [-13.2, 3.81, 23.96], [-14.86, 4.79, 27.2], [-13.21, 3.83, 28.86], [-14.86, 4.78, 30.54], [-8.24, 0.95, 7.45], [-9.89, 1.9, 9.11], [-8.24, 0.95, 10.77], [-9.9, 1.9, 14.09], [-8.25, 0.95, 15.75], [-9.9, 1.9, 17.42], [-8.25, 0.95, 20.63], [-9.9, 1.9, 22.29], [-8.25, 0.95, 23.96], [-9.91, 1.91, 27.2], [-8.26, 0.95, 28.87], [-9.91, 1.91, 30.53], [-9.89, 3.8, 7.45], [-11.54, 4.76, 9.11], [-9.89, 3.8, 10.77], [-11.55, 4.76, 14.09], [-9.9, 3.81, 15.75], [-11.55, 4.76, 17.42], [-9.9, 3.81, 20.63], [-11.55, 4.76, 22.29], [-9.9, 3.81, 23.96], [-11.56, 4.78, 27.2], [-9.91, 3.81, 28.86], [-11.55, 4.77, 30.53], [-4.94, 0.95, 7.45], [-6.59, 1.9, 9.11], [-4.95, 0.95, 10.77], [-6.6, 1.9, 14.09], [-4.95, 0.95, 15.75], [-6.6, 1.9, 17.42], [-4.95, 0.95, 20.63], [-6.6, 1.9, 22.29], [-4.95, 0.95, 23.96], [-6.61, 1.9, 27.2], [-4.96, 0.96, 28.87], [-6.61, 1.9, 30.54], [-6.59, 3.8, 7.45], [-8.24, 4.76, 9.11], [-6.59, 3.8, 10.77], [-8.25, 4.76, 14.09], [-6.6, 3.81, 15.75], [-8.25, 4.76, 17.42], [-6.6, 3.81, 20.63], [-8.25, 4.76, 22.29], [-6.6, 3.81, 23.96], [-8.26, 4.77, 27.19], [-6.61, 3.8, 28.85], [-8.25, 4.75, 30.52], [-1.64, 0.95, 7.45], [-3.3, 1.9, 9.11], [-1.65, 0.95, 10.77], [-3.3, 1.9, 14.09], [-1.65, 0.95, 15.75], [-3.3, 1.9, 17.42], [-1.65, 0.95, 20.63], [-3.3, 1.9, 22.29], [-1.65, 0.95, 23.96], [-3.31, 1.91, 27.2], [-1.66, 0.97, 28.87], [-3.31, 1.92, 30.53], [-3.29, 3.8, 7.45], [-4.95, 4.76, 9.11], [-3.3, 3.8, 10.77], [-4.95, 4.76, 14.09], [-3.3, 3.81, 15.75], [-4.95, 4.76, 17.42], [-3.3, 3.81, 20.63], [-4.95, 4.76, 22.29], [-3.3, 3.81, 23.96], [-4.96, 4.77, 27.19], [-3.31, 3.82, 28.86], [-4.96, 4.75, 30.52], [-14.84, 0.95, 7.45], [-16.49, 1.9, 9.11], [-14.84, 0.95, 10.77], [0.0, 1.9, 14.09], [-14.85, 0.95, 15.75], [0.0, 1.9, 17.42], [-14.85, 0.95, 20.63], [0.0, 1.9, 22.29], [-14.85, 0.95, 23.96], [-0.01, 1.92, 27.2], [-14.86, 0.97, 28.87], [-0.01, 1.93, 30.53], [-16.49, 3.8, 7.45], [-1.65, 4.76, 9.11], [-16.49, 3.8, 10.77], [-1.65, 4.76, 14.09], [0.0, 3.81, 15.75], [-1.65, 4.76, 17.42], [0.0, 3.81, 20.63], [-1.65, 4.76, 22.29], [0.0, 3.81, 23.96], [-1.66, 4.78, 27.2], [-0.01, 3.84, 28.86], [-1.66, 4.77, 30.53], [-2.42, 3.27, 46.36], [-4.49, 1.86, 45.14], [-4.49, 4.67, 45.14], [-6.55, 0.41, 44.14], [-4.49, 3.27, 42.85], [-6.55, 1.83, 41.72], [-6.55, 4.71, 41.71], [-4.49, 0.41, 40.55], [-2.42, 3.27, 39.35], [-4.49, 1.85, 38.2], [-4.48, 4.68, 38.2], [-6.55, 0.41, 37.09], [-4.49, 3.25, 35.78], [-2.4, 1.82, 34.78], [-2.44, 4.7, 34.79], [-4.49, 0.42, 33.64], [-6.55, 3.27, 46.36], [-8.62, 1.86, 45.14], [-8.61, 4.67, 45.14], [-10.68, 0.41, 44.14], [-8.61, 3.27, 42.85], [-10.67, 1.83, 41.72], [-10.67, 4.71, 41.71], [-8.61, 0.41, 40.55], [-6.55, 3.27, 39.35], [-8.61, 1.85, 38.2], [-8.61, 4.68, 38.2], [-10.67, 0.41, 37.09], [-8.61, 3.25, 35.78], [-6.55, 1.82, 34.78], [-6.55, 4.7, 34.8], [-8.61, 0.42, 33.64], [-10.67, 3.27, 46.36], [-12.74, 1.86, 45.14], [-12.74, 4.67, 45.14], [-14.8, 0.41, 44.14], [-12.74, 3.27, 42.85], [-14.8, 1.83, 41.72], [-14.8, 4.71, 41.71], [-12.73, 0.41, 40.55], [-10.67, 3.27, 39.35], [-12.73, 1.86, 38.2], [-12.74, 4.69, 38.2], [-14.8, 0.41, 37.09], [-12.73, 3.27, 35.78], [-10.69, 1.82, 34.78], [-10.65, 4.7, 34.79], [-12.74, 0.39, 33.64], [-14.8, 3.27, 46.36], [-0.37, 1.86, 45.14], [-0.37, 4.67, 45.14], [-2.43, 0.41, 44.14], [-0.36, 3.27, 42.85], [-2.43, 1.83, 41.72], [-2.43, 4.71, 41.71], [-0.36, 0.41, 40.55], [-14.8, 3.27, 39.35], [-0.36, 1.86, 38.2], [-0.36, 4.69, 38.21], [-2.42, 0.41, 37.09], [-0.36, 3.28, 35.78], [-14.8, 1.82, 34.78], [-14.8, 4.7, 34.78], [-0.36, 0.39, 33.64]], "largest_force_eV_per_A": 0.017}, "run_times": ["structure search with the learned potential PET-MAD and D3 (184 atoms): 231 s on 16 vCPUs (AMD EPYC).", "r²SCAN+rVV10 potentials and edges of a bulk crystal in our DFT code (6 atoms): 6 s on 16 vCPUs (AMD EPYC).", "HSE06 band edges of a bulk crystal in our DFT code (6 atoms): 15 s on 16 vCPUs (AMD EPYC).", "r²SCAN+rVV10 relaxation of a slab in our DFT code, 3 runs (64 to 184 atoms): 103 to 1,664 s each on 16 vCPUs (AMD EPYC).", "r²SCAN+rVV10 single point of a slab in our DFT code (184 atoms): 319 s on 60 vCPUs (Intel Xeon).", "r²SCAN+rVV10 single point of a slab in our DFT code, 2 runs (64 to 120 atoms): 32 to 189 s each on 16 vCPUs (AMD EPYC, Intel Xeon)."]}